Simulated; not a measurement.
{"series": "The (001) films of TiSi (FeB type) with both faces ending in Si and Ti that, as cut, lies 1.13 Å above the next layer, of Si and Ti", "what_changes": "the thickness", "about": "These values are gathered from the members' own records, and the series may have further members that aren't given here. A pair of members is compared in the methods that have both. The methods disagree on it if two put it in opposite orders, each by more than any stated margin, and it's otherwise too close to tell if one is within that margin. Signs are counted likewise. A percentage is null where the mean size is within the margin. Agreement between methods doesn't show that they're right.", "quantities": [{"quantity": "the ballistic conductance per area along [010], in 1/(fΩ m²)", "methods_and_checks": ["Plane-wave DFT in VASP, for perfect, free-standing cuts through the crystal, relaxed in r²SCAN in their shortest repeat, and scaled to each other method's lattice. Sizes are nominal. The ballistic conductance counts the open channels at 300 K, and isn't a resistivity. It hasn't been checked against measurements."], "members": [{"member": "0.50 nm, of Ti4Si4", "r²SCAN": 0.739, "PBEsol": 0.773, "RPBE": 0.733}, {"member": "0.75 nm, of Ti6Si6", "note": "In r²SCAN and RPBE the conductance changes by over half within 0.1 eV of the chemical potential, so a small error in the levels would move it much.", "r²SCAN": 0.279, "PBEsol": 0.366, "RPBE": 0.302}, {"member": "1.25 nm, of Ti10Si10", "r²SCAN": 0.327, "PBEsol": 0.391, "RPBE": 0.345}, {"member": "1.75 nm, of Ti14Si14", "r²SCAN": 0.237, "PBEsol": 0.263, "RPBE": 0.238}], "agreement": {"margin": 0.008, "all methods": {"on_each_member's_sign": {"agree": 4, "disagree": 0}, "on_each_pair's_order": {"agree": 6, "disagree": 0}}, "PBEsol against r²SCAN": {"on_each_member's_sign": {"agree": 4, "disagree": 0}, "on_each_pair's_order": {"agree": 6, "disagree": 0}, "mean_difference": 0.0528, "mean_absolute_difference_as_percent_of_the_mean_size": 13.3, "mean_absolute_difference_in_changes_between_members_as_percent_of_their_mean_size": 13.7}, "RPBE against r²SCAN": {"on_each_member's_sign": {"agree": 4, "disagree": 0}, "on_each_pair's_order": {"agree": 6, "disagree": 0}, "mean_difference": 0.009, "mean_absolute_difference_as_percent_of_the_mean_size": 3.0, "mean_absolute_difference_in_changes_between_members_as_percent_of_their_mean_size": 6.7}}}, {"quantity": "the ballistic conductance per area along [100], in 1/(fΩ m²)", "methods_and_checks": ["Plane-wave DFT in VASP, for perfect, free-standing cuts through the crystal, relaxed in r²SCAN in their shortest repeat, and scaled to each other method's lattice. Sizes are nominal. The ballistic conductance counts the open channels at 300 K, and isn't a resistivity. It hasn't been checked against measurements."], "members": [{"member": "0.50 nm, of Ti4Si4", "r²SCAN": 0.411, "PBEsol": 0.418, "RPBE": 0.396}, {"member": "0.75 nm, of Ti6Si6", "note": "In r²SCAN and RPBE the conductance changes by over half within 0.1 eV of the chemical potential, so a small error in the levels would move it much.", "r²SCAN": 0.212, "PBEsol": 0.314, "RPBE": 0.239}, {"member": "1.25 nm, of Ti10Si10", "r²SCAN": 0.221, "PBEsol": 0.252, "RPBE": 0.225}, {"member": "1.75 nm, of Ti14Si14", "r²SCAN": 0.207, "PBEsol": 0.224, "RPBE": 0.208}], "agreement": {"margin": 0.007, "all methods": {"on_each_member's_sign": {"agree": 4, "disagree": 0}, "on_each_pair's_order": {"agree": 4, "disagree": 1, "too_close_to_tell": 1}}, "PBEsol against r²SCAN": {"on_each_member's_sign": {"agree": 4, "disagree": 0}, "on_each_pair's_order": {"agree": 4, "disagree": 1, "too_close_to_tell": 1}, "mean_difference": 0.0393, "mean_absolute_difference_as_percent_of_the_mean_size": 14.9, "mean_absolute_difference_in_changes_between_members_as_percent_of_their_mean_size": 48.1}, "RPBE against r²SCAN": {"on_each_member's_sign": {"agree": 4, "disagree": 0}, "on_each_pair's_order": {"agree": 4, "disagree": 1, "too_close_to_tell": 1}, "mean_difference": 0.00425, "mean_absolute_difference_as_percent_of_the_mean_size": 4.5, "mean_absolute_difference_in_changes_between_members_as_percent_of_their_mean_size": 20.8}}}, {"quantity": "the excess energy over the bulk and any surplus element, for the nominal surface, as a mean of both faces, in J/m²", "methods_and_checks": ["Plane-wave DFT in VASP, for perfect, free-standing cuts through the crystal, relaxed in r²SCAN in their shortest repeat, and scaled to each other method's lattice. Sizes are nominal. The ballistic conductance counts the open channels at 300 K, and isn't a resistivity. It hasn't been checked against measurements."], "members": [{"member": "0.50 nm, of Ti4Si4", "r²SCAN": 1.94, "PBEsol": 2.09, "RPBE": 1.67}, {"member": "0.75 nm, of Ti6Si6", "note": "In r²SCAN and RPBE the conductance changes by over half within 0.1 eV of the chemical potential, so a small error in the levels would move it much.", "r²SCAN": 1.98, "PBEsol": 2.14, "RPBE": 1.71}, {"member": "1.25 nm, of Ti10Si10", "r²SCAN": 2.01, "PBEsol": 2.17, "RPBE": 1.74}, {"member": "1.75 nm, of Ti14Si14", "r²SCAN": 2.01, "PBEsol": 2.17, "RPBE": 1.73}], "agreement": {"margin": 0.03, "all methods": {"on_each_member's_sign": {"agree": 4, "disagree": 0}, "on_each_pair's_order": {"agree": 3, "disagree": 0, "too_close_to_tell": 3}}, "PBEsol against r²SCAN": {"on_each_member's_sign": {"agree": 4, "disagree": 0}, "on_each_pair's_order": {"agree": 3, "disagree": 0, "too_close_to_tell": 3}, "mean_difference": 0.158, "mean_absolute_difference_as_percent_of_the_mean_size": 7.9, "mean_absolute_difference_in_changes_between_members_as_percent_of_their_mean_size": 12.5}, "RPBE against r²SCAN": {"on_each_member's_sign": {"agree": 4, "disagree": 0}, "on_each_pair's_order": {"agree": 3, "disagree": 0, "too_close_to_tell": 3}, "mean_difference": -0.272, "mean_absolute_difference_as_percent_of_the_mean_size": 13.7, "mean_absolute_difference_in_changes_between_members_as_percent_of_their_mean_size": 12.5}}}]}